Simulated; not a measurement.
{"formula": "Hf3Ag", "space_group": "Pm-3n", "property": "Bader charges", "method": {"name": "r²SCAN, with Bader's analysis of the density", "program": "our DFT code", "known_error": "In our tests on over 100 crystals, our DFT code's and VASP's mean charges of an element differed by 0.01 e in the median, and by about 0.3 e at most, in perchlorates, where our DFT code's match a calculation with all the electrons."}, "notes": ["A Bader charge is not an oxidation state: in a salt it's usually smaller, and in an alloy it also counts how the atoms share the space.", "Our own script averages the atoms' charges, and gives any maximum of the density on a bond between two like atoms of a non-metal or metalloid to those atoms.", "Electrons between the atoms, as in an electride, count as an atom's unless the density has a maximum there.", "The values leave out spin–orbit coupling."], "values": {"mean_charges_e": {"Hf": 0.59, "Ag": -1.77}, "mean_basin_volumes_Å3": {"Hf": 18.9, "Ag": 25.4}}, "structure": {"cell": {"a": 5.477}, "sites": [["Hf", "6c", 0.25, 0, 0.5], ["Ag", "2a", 0, 0, 0]], "relaxed_in": "r²SCAN", "starting_structure": "a guess, made by putting other elements into a known structure and scaling its cell"}, "ground_state": {"method": "r²SCAN", "program": "our DFT code", "energy_above_hull_meV_per_atom": 151, "magnetic_order": "none"}, "run_times": {"this_property": ["Our DFT code, r²SCAN single point with Bader charges (8 atoms, 9×9×9 k-mesh): 13 s on 4 vCPUs (AMD EPYC)."]}}